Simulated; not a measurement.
{"formula": "Hf3Mn2Si3", "space_group": "Cmcm", "property": "magnetic ground state among collinear orders", "method": {"name": "r²SCAN", "program": "dft", "known_error": "On metals of V to Ni other than oxides and halides in our tests, it told rightly whether a magnet has a net moment or is an antiferromagnet in 82 of 96, made strong magnets' net moments 14% too large on average, and gave moments to 13 of 22 that have no magnetic order. Its competing phases and elements may have used any of our builds. Put on one zero, their energies agreed within 0.13 meV per atom in nine of ten, but about one magnetic run in fifty ended in another state."}, "notes": ["The moments are spins alone, and a site's is that within a sphere whose radius is about 0.4 of its atom's shortest bond.", "A label such as Hf1 counts that element's sites, in the structure's order.", "The values with spin–orbit coupling rest on a further run, with no atom moved and the spins started along c. All the others leave it out.", "Plain r²SCAN's moments in the antiferromagnetic metals that we tested were about right where the measured ones are large, but 1 to 2 μB too high where those are about 2 μB or less. Plain r²SCAN also gives moments, small or large, to many metals that have no magnetic order."], "caution": "Some of these results are doubtful; see the notes after them.", "structure": {"cell": {"a": 3.795, "b": 10.447, "c": 12.895}, "sites": [["Hf", "4c", 0, 0.1388, 0.25], ["Hf", "8f", 0, 0.4308, 0.1163], ["Mn", "8f", 0, 0.2776, 0.5814], ["Si", "4c", 0, 0.8385, 0.25], ["Si", "8f", 0, 0.1009, 0.041]], "relaxed_in": "r²SCAN", "starting_structure": "a guess, made by putting other elements into another crystal's structure, and relaxing or resizing it with learned potentials"}, "values": {"magnetic_order": "antiferromagnetic", "kind_of_order_is_decided_in_this_method": true, "net_moment_μB_per_formula_unit": 0.0, "site_moments_μB": {"Hf1": [0.18, -0.18], "Hf2": [0.07, -0.07], "Mn": [2.74, -2.74], "Si1": [0.04, -0.04], "Si2": [0.03, -0.03]}, "with_spin_orbit": {"sizes_of_spin_moments_μB": {"Hf": {"from": 0.07, "to": 0.18}, "Mn": 2.74}}, "without_it_on_the_same_k_points": {"sizes_of_spin_moments_μB": {"Hf": {"from": 0.07, "to": 0.19}, "Mn": 2.74}}, "list_of_orders": [{"order": "the ground state's order (spins opposed in none of the Mn–Mn pairs at 2.87 Å, none at 4.37 Å and all at 5.15 Å)", "energy_meV_per_magnetic_atom": -7.0}, {"order": "parallel spins", "energy_meV_per_magnetic_atom": 0}, {"order": "spins opposed in all of the Mn–Mn pairs at 2.87 Å, none at 4.37 Å and all at 5.15 Å", "energy_meV_per_magnetic_atom": 4.7}, {"order": "spins opposed in half of the Mn–Mn pairs at 2.87 Å, half at 4.37 Å and half at 5.15 Å", "energy_meV_per_magnetic_atom": 22}]}, "ground_state": {"method": "r²SCAN", "program": "dft", "energy_above_hull_meV_per_atom": 43}, "notes_on_the_results": {"notes": ["By their coarse meshes of k-points, the list's energies can be several meV off.", "Spins are parallel out to 4.35 Å, and opposed in all of the Mn–Mn pairs at 5.10 Å and in all at 5.56 Å. The spins form alternating (010) layers, 5.2 Å apart.", "This is the lowest state found from 14 collinear starts. The list's distances and energies, per Mn, are from rougher runs with fewer k-points, on the structure relaxed from parallel spins. With the two compared states relaxed and with the full k-points, this state lies 14.4 meV per Mn below parallel spins. The list leaves out further states, from +27 up."]}}